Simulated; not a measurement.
{"formula": "Ba5Sn2As6", "space_group": "Pbam", "property": "orbital make-up of the electronic states", "method": {"name": "r²SCAN+rVV10, with Löwdin's projections of the states", "program": "our DFT code", "known_error": "In our tests on 61 crystals, our DFT code and VASP agreed within 0.05 eV on a centre and 1 point on a share nine times in ten, but another choice of orbitals often changes a share by 10 to 60% of itself, and typically moves a centre by 0.1 eV, or by 0.3 for an early metal's d and 0.7 for a metal's p."}, "notes": ["Our DFT code projects the states on free atoms' orbitals, made orthogonal by Löwdin's method, and our own script averages over energy, so counts and shares are approximate.", "A shell's centre is the mean energy of the middle 80% of its filled states, over all its element's atoms, and its marks are the means around their 10% and 90% points. Its count includes its share of the bonds, so a formally empty shell has one too.", "Energies are from the valence-band top, and states are counted down to −17 eV. A shell may have gaps between its marks, so its centre is a mean and needn't be a level. Weight in a distant band can pull a mark far out, and the centre too.", "The shares of the highest filled and the lowest empty state are means over any states that are degenerate with them. Those within 0.3 eV can differ, since a flatter band nearby can outweigh that state.", "The rest of the states lies in shells that aren't named, such as most elements' outer s, or in no orbital, as between the atoms. Most metals' empty p shells aren't projected on, so their neighbours' counts and shares take in part of that weight.", "The empty d shell of Ba is projected on for the shares, and not for the counts.", "The d shell of Ba is wide enough to take in part of the neighbours' states, so its weight in the filled states can be too high.", "These states are calculated without spin–orbit coupling, which would split Ba 5p and Sn 5p."], "caution": "The crystal's structure or ground state is in some doubt; see the notes after the results.", "values": {"filled_shells": {"Ba 5p": {"electrons_per_atom": 6.0, "centre_eV": -13.27, "lower_mark_eV": -13.6, "upper_mark_eV": -12.4}, "Sn 5s": {"electrons_per_atom": 1.3, "centre_eV": -7.79, "lower_mark_eV": -11.2, "upper_mark_eV": -6.0}, "Sn 5p": {"electrons_per_atom": 2.4, "centre_eV": null, "lower_mark_eV": null, "upper_mark_eV": -2.0}, "As 4s": {"electrons_per_atom": 1.8, "centre_eV": -9.83, "lower_mark_eV": -11.6, "upper_mark_eV": -6.5}, "As 4p": {"electrons_per_atom": 4.4, "centre_eV": -1.64, "lower_mark_eV": -4.2, "upper_mark_eV": -0.5}}, "shares_within_0.3_eV_of_the_valence_band_top_percent": {"As 4p": 84, "Ba 5d": 11, "As 4s": 1, "the rest": 4}, "shares_within_0.3_eV_of_the_conduction_band_bottom_percent": {"As 4p": 32, "Ba 5d": 26, "Sn 5s": 14, "Sn 5p": 13, "As 4s": 7, "the rest": 7}, "shares_of_the_highest_filled_state_percent": {"As 4p": 92, "Ba 5d": 5, "the rest": 3}, "shares_of_the_lowest_empty_state_percent": {"As 4p": 29, "Ba 5d": 29, "Sn 5s": 14, "As 4s": 10, "Sn 5p": 9, "the rest": 10}}, "structure": {"cell": {"a": 13.071, "b": 14.835, "c": 4.365}, "sites": [["Ba", "2a", 0, 0, 0], ["Ba", "4g", 0.1202, 0.2398, 0], ["Ba", "4g", 0.1261, 0.5694, 0], ["Sn", "4h", 0.2178, 0.8986, 0.5], ["As", "4g", 0.1392, 0.8102, 0], ["As", "4h", 0.0821, 0.3978, 0.5], ["As", "4h", 0.1744, 0.0722, 0.5]], "relaxed_in": "r²SCAN+rVV10", "starting_structure": "a guess, made by putting other elements into another crystal's structure, and relaxing or resizing it with learned potentials"}, "ground_state": {"method": "r²SCAN+rVV10", "program": "our DFT code", "energy_above_hull_meV_per_atom": 0, "magnetic_order": "none"}, "notes_on_the_results": {"notes": ["Part of Sn 5p lies far down, among the s bands, which pull its lower mark down to −10.5 eV, and can pull its centre too, which comes out at −4.07 eV, so neither is given as a value.", "The highest energy at which Ba 5p holds most of the states is −12.85 eV, and the next band begins 1.35 eV above that.", "The remaining notes are on the crystal's structure and ground state.", "The ground state's band edges weren't searched for again with spin–orbit coupling, so its gap with that may be too wide.", "In r²SCAN+rVV10, a gap as narrow as this crystal's is often half the real one, or less."]}, "run_times": {"this_property": ["Our DFT code, r²SCAN+rVV10 single point with density of states, 2 runs (26 atoms, 63 k-points, 260-point k-mesh for the density of states): 2.8 to 3.4 min each on 16 vCPUs (Intel Xeon).", "Of these, the runs added for the analysis of the shells (methods run: r²SCAN+rVV10) used 54 vCPU-minutes.", "Of these, the runs added for the analysis of the band edges (methods run: r²SCAN+rVV10) used 45 vCPU-minutes.", "A calculation may also rest on runs that weren't added for it."]}}